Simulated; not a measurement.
{"formula": "Zr2In9", "space_group": "P-3m1", "property": "Bader charges", "method": {"name": "r²SCAN, with Bader's analysis of the density", "program": "our DFT code", "known_error": "In our tests on over 100 crystals, our DFT code's and VASP's mean charges of an element differed by 0.01 e in the median, and by about 0.3 e at most, in perchlorates, where our DFT code's match a calculation with all the electrons."}, "notes": ["A Bader charge is not an oxidation state: in a salt it's usually smaller, and in an alloy it also counts how the atoms share the space.", "Our own script averages the atoms' charges, and gives any maximum of the density on a bond between two like atoms of a non-metal or metalloid to those atoms.", "Electrons between the atoms, as in an electride, count as an atom's unless the density has a maximum there."], "structure": {"cell": {"a": 6.251, "c": 7.83}, "sites": [["Zr", "2d", "1/3", "2/3", 0.3223], ["In", "3e", 0.5, 0, 0], ["In", "6i", 0.1641, 0.8359, 0.6712]], "relaxed_in": "r²SCAN", "starting_structure": "a guess, made by putting other elements into another crystal's structure, and relaxing or resizing it with learned potentials"}, "values": {"mean_charges_e": {"Zr": 1.16, "In": -0.26}, "mean_basin_volumes_Å3": {"Zr": 17.7, "In": 25.5}}, "ground_state": {"method": "r²SCAN", "program": "our DFT code", "energy_above_hull_meV_per_atom": 24, "magnetic_order": "none"}, "run_times": {"this_property": ["Our DFT code, r²SCAN single point with Bader charges (11 atoms, 448 k-points): 25 s on 4 vCPUs (AMD EPYC)."]}}